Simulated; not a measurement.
{"formula": "In4SiS4", "space_group": "Cc", "property": "orbital make-up of the electronic states", "method": {"name": "r²SCAN+rVV10, with Löwdin's projections of the states", "program": "our DFT code", "known_error": "In our tests on 61 crystals, our DFT code and VASP agreed within 0.05 eV on a centre and 1 point on a share nine times in ten, but another choice of orbitals often changes a share by 10 to 60% of itself, and typically moves a centre by 0.1 eV, or by 0.3 for an early metal's d and 0.7 for a metal's p."}, "notes": ["Our DFT code projects the states on free atoms' orbitals, made orthogonal by Löwdin's method, and our own script averages over energy, so counts and shares are approximate.", "A shell's centre is the mean energy of the middle 80% of its filled states, over all its element's atoms, and its marks are the means around their 10% and 90% points. Its count includes its share of the bonds, so a formally empty shell has one too.", "Energies are from the valence-band top, and states are counted down to −17 eV. A shell may have gaps between its marks, so its centre is a mean and needn't be a level. Weight in a distant band can pull a mark far out, and the centre too.", "The shares of the highest filled and the lowest empty state are means over any states that are degenerate with them. Those within 0.3 eV can differ, since a flatter band nearby can outweigh that state.", "The rest of the states lies in shells that aren't named, such as most elements' outer s, or in no orbital, as between the atoms.", "These states are calculated without spin–orbit coupling, which would split In 5p."], "caution": "The crystal's structure or ground state is in some doubt; see the notes after the results.", "structure": {"cell": {"a": 13.619, "b": 10.829, "c": 6.843, "beta": 115.15}, "sites": [["In", "4a", 0, 0.1101, 0], ["In", "4a", 0.1755, 0.3877, 0.2787], ["In", "4a", 0.0449, 0.3902, 0.5886], ["In", "4a", 0.2329, 0.1072, 0.4587], ["Si", "4a", 0.3114, 0.2576, 0.9741], ["S", "4a", 0.1522, 0.19, 0.7898], ["S", "4a", 0.3097, 0.4426, 0.0816], ["S", "4a", 0.4018, 0.2462, 0.7841], ["S", "4a", 0.3974, 0.1483, 0.2538]], "relaxed_in": "r²SCAN+rVV10", "starting_structure": "a guess, made by putting other elements into another crystal's structure, and relaxing or resizing it with learned potentials"}, "values": {"filled_shells": {"In 5s": {"electrons_per_atom": 1.5, "centre_eV": -3.87, "lower_mark_eV": -6.9, "upper_mark_eV": -0.7}, "In 5p": {"electrons_per_atom": 1.3, "centre_eV": null, "lower_mark_eV": null, "upper_mark_eV": -0.9}, "Si 3p": {"electrons_per_atom": 2.2, "centre_eV": null, "lower_mark_eV": null, "upper_mark_eV": -3.8}, "S 3p": {"electrons_per_atom": 4.6, "centre_eV": -3.67, "lower_mark_eV": -6.6, "upper_mark_eV": -1.6}}, "shares_within_0.3_eV_of_the_valence_band_top_percent": {"In 5s": 42, "S 3p": 28, "In 5p": 26, "Si 3p": 1, "the rest": 3}, "shares_within_0.3_eV_of_the_conduction_band_bottom_percent": {"In 5p": 66, "In 5s": 11, "S 3p": 10, "Si 3p": 2, "the rest": 12}, "shares_of_the_highest_filled_state_percent": {"In 5s": 43, "In 5p": 31, "S 3p": 22, "Si 3p": 1, "the rest": 3}, "shares_of_the_lowest_empty_state_percent": {"In 5p": 61, "In 5s": 16, "S 3p": 8, "Si 3p": 2, "the rest": 13}}, "ground_state": {"method": "r²SCAN+rVV10", "program": "our DFT code", "energy_above_hull_meV_per_atom": 93, "magnetic_order": "none"}, "notes_on_the_results": {"notes": ["Part of In 5p lies far down, among the s bands, which pull its lower mark down to −12.4 eV, and can pull its centre too, which comes out at −4.20 eV, so neither is given as a value.", "Part of Si 3p lies far down, among the s bands, which pull its lower mark down to −13.8 eV, and can pull its centre too, which comes out at −7.90 eV, so neither is given as a value.", "The remaining notes are on the crystal's structure and ground state.", "The crystal's relaxation moved far from the starting structure.", "At its size, the gap in r²SCAN+rVV10 is typically 20 to 40% too narrow, by our tests, and can be under half the real one."]}, "run_times": {"this_property": ["Our DFT code, r²SCAN+rVV10 single point with density of states (18 atoms, 36 k-points, 441-point k-mesh for the density of states): 82 s on 16 vCPUs (AMD EPYC)."]}}